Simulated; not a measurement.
{"formula": "Ba2Zr3O8", "space_group": "C2/m", "property": "elastic stiffness", "method": {"name": "r²SCAN, from the stresses under strains of about 1% with the atoms relaxed, at 0 K", "program": "dft", "known_error": "In our tests of r²SCAN on semiconductors and insulators without moments, the bulk modulus was typically 6% from the measured one (167 crystals), and the shear modulus 4%, mostly too high (57)."}, "notes": ["The constants are the independent ones, in Voigt's notation, with x along a and y in the plane of a and b.", "The first three moduli are a polycrystal's, as Hill's means of Reuss's and Voigt's bounds, and they give the sound speeds and the Debye temperature. The hydrostatic bulk modulus is a single crystal's, in the limit of zero pressure. The minimum conductivity is Cahill's estimate of what vibrations alone would carry in the same solid fully disordered, at high temperature, and isn't the crystal's.", "An elastically stable crystal can still have unstable vibrations.", "The remaining notes are on the crystal's structure and ground state.", "The gap in r²SCAN is typically 20 to 30% too narrow, by our tests."], "values": {"bulk_modulus_GPa": 108, "shear_modulus_GPa": 40.7, "young_modulus_GPa": 108, "poisson_ratio": 0.33, "elastically_stable": true, "elastic_constants_GPa": {"C11": 141, "C12": 57.8, "C13": 78.8, "C22": 206, "C23": 99.2, "C33": 186, "C44": 51.5, "C55": 51.2, "C66": 19.8, "C15": -2.3, "C25": -2.6, "C35": -19.0, "C46": -1.6}, "density_g_per_cm3": 5.19, "hydrostatic_bulk_modulus_GPa": 105, "bulk_modulus_bounds_GPa": [105, 112], "shear_modulus_bounds_GPa": [37.1, 44.3], "universal_anisotropy_index": 1.0, "bulk_over_shear_modulus": 2.67, "young_moduli_along_x_y_z_GPa": [105, 150, 111], "linear_compressibilities_along_x_y_z_per_TPa": [4.93, 2.48, 2.08], "longitudinal_sound_speed_km_per_s": 5.6, "transverse_sound_speed_km_per_s": 2.8, "mean_sound_speed_km_per_s": 3.14, "debye_temperature_K": 366, "minimum_lattice_thermal_conductivity_W_per_m_K": 0.96}, "structure": {"cell": {"a": 12.541, "b": 6.629, "c": 5.563, "beta": 110.55}, "sites": [["Ba", "4i", 0.2814, 0, 0.8352], ["Zr", "2a", 0, 0, 0], ["Zr", "4h", 0, 0.2618, 0.5], ["O", "4i", 0.0912, 0, 0.4027], ["O", "4i", 0.3992, 0, 0.5273], ["O", "8j", 0.0957, 0.2146, 0.8858]], "relaxed_in": "r²SCAN", "starting_structure": "a guess, made by putting other elements into a known structure and scaling its cell"}, "ground_state": {"method": "r²SCAN", "program": "dft", "energy_above_hull_meV_per_atom": 91, "magnetic_order": "none"}, "run_times": {"this_property": ["r²SCAN relaxation in a fixed cell for the elastic constants, 9 runs (13 atoms, 100 k-points): from 8 s (1 step) to 25 s (5 steps) on 16 vCPUs (AMD EPYC), summing to 2.1 min."]}}